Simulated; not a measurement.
{"formula": "Hf2Zr3Ga3", "space_group": "P6_3/mcm", "property": "Bader charges", "method": {"name": "r²SCAN, with Bader's analysis of the density", "program": "our DFT code", "known_error": "In our tests on over 100 crystals, our DFT code's and VASP's mean charges of an element differed by 0.01 e in the median, and by about 0.3 e at most, in perchlorates, where our DFT code's match a calculation with all the electrons."}, "notes": ["A Bader charge is not an oxidation state: in a salt it's usually smaller, and in an alloy it also counts how the atoms share the space.", "Our own script averages the atoms' charges, and gives any maximum of the density on a bond between two like atoms of a non-metal or metalloid to those atoms.", "Electrons between the atoms, as in an electride, count as an atom's unless the density has a maximum there.", "The values leave out spin–orbit coupling."], "caution": "The crystal's structure or ground state is in some doubt; see the notes after the results.", "values": {"mean_charges_e": {"Hf": 1.04, "Zr": 1.12, "Ga": -1.81}, "mean_basin_volumes_Å3": {"Hf": 16.5, "Zr": 18.4, "Ga": 24.1}}, "structure": {"cell": {"a": 8.032, "c": 5.747}, "sites": [["Hf", "4d", "1/3", "2/3", 0], ["Zr", "6g", 0.2443, 0, 0.25], ["Ga", "6g", 0.6067, 0, 0.25]], "relaxed_in": "r²SCAN", "starting_structure": "a guess, made by putting other elements into another crystal's structure, and relaxing or resizing it with learned potentials"}, "ground_state": {"method": "r²SCAN", "program": "our DFT code", "energy_above_hull_meV_per_atom": 0, "magnetic_order": "antiferromagnetic", "kind_of_order_is_decided_in_this_method": false}, "notes_on_the_results": {"notes": ["The remaining notes are on the crystal's structure and ground state.", "The magnetic order is undecided, since the lowest states are too close to rank with confidence. DFT often gives a metal weak moments that the real one lacks, so this one's may not be real."]}, "run_times": {"this_property": ["Our DFT code, r²SCAN single point with Bader charges (16 atoms, 324 k-points, spin-polarised): 2.3 min on 16 vCPUs (Intel Xeon)."]}}